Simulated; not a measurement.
{"formula": "Gd3Mg2Au3Al", "space_group": "Amm2", "property": "magnetic ground state among collinear orders", "method": {"name": "r²SCAN", "program": "dft", "known_error": "On compounds whose moments are Gd's in our tests, it told rightly whether a magnet has a net moment or is an antiferromagnet in 74 of 88, and gave a net moment to 14 of the 68 antiferromagnets. Its competing phases and elements may have used any of our builds. Put on one zero, their energies agreed within 0.13 meV per atom in nine of ten, but about one magnetic run in fifty ended in another state."}, "notes": ["The moments are spins alone, and a site's is that within a sphere whose radius is about 0.4 of its atom's shortest bond.", "A label such as Gd1 counts that element's sites, in the structure's order.", "The values with spin–orbit coupling rest on a further run, with no atom moved and the spins started along c. All the others leave it out.", "r²SCAN can choose the wrong magnetic order in a metal."], "caution": "Some of these results are doubtful; see the notes after them.", "structure": {"cell": {"a": 4.104, "b": 13.126, "c": 7.503}, "sites": [["Gd", "2a", 0, 0, 0], ["Gd", "4d", 0, 0.2058, 0.3716], ["Mg", "4e", 0.5, 0.1201, 0.6985], ["Au", "2a", 0, 0, 0.5637], ["Au", "4e", 0.5, 0.1649, 0.0829], ["Al", "2b", 0.5, 0, 0.3337]], "relaxed_in": "r²SCAN", "starting_structure": "a guess, made by putting other elements into another crystal's structure, and relaxing or resizing it with learned potentials"}, "values": {"magnetic_order": "antiferromagnetic", "kind_of_order_is_decided_in_this_method": true, "net_moment_μB_per_formula_unit": 0.0, "site_moments_μB": {"Gd1": [7.17, -7.17], "Gd2": [7.2, -7.2]}, "with_spin_orbit": {"sizes_of_spin_moments_μB": {"Gd": 7.15}}, "without_it_on_the_same_k_points": {"sizes_of_spin_moments_μB": {"Gd": 7.19}}, "list_of_orders": [{"order": "the ground state's order (spins opposed in all of the Gd1–Gd2 pairs at 3.88 Å, all of the Gd2–Gd2 pairs at 3.93 Å and all of the Gd1–Gd1 pairs at 4.10 Å)", "energy_meV_per_magnetic_atom": -18.8}, {"order": "spins opposed in all of the Gd1–Gd2 pairs at 3.88 Å, none of the Gd2–Gd2 pairs at 3.93 Å and all of the Gd1–Gd1 pairs at 4.10 Å", "energy_meV_per_magnetic_atom": -0.7}, {"order": "parallel spins", "energy_meV_per_magnetic_atom": 0}]}, "ground_state": {"method": "r²SCAN", "program": "dft", "energy_above_hull_meV_per_atom": 0}, "notes_on_the_results": {"notes": ["By their coarse meshes of k-points, the list's energies can be several meV off.", "Spins are opposed in all of the Gd1–Gd2 pairs at 3.88 Å and in all of the Gd2–Gd2 pairs at 3.93 Å.", "This is the lowest state found from 17 collinear starts. The list's distances and energies, per Gd, are from rougher runs with fewer k-points, on one structure close to the final one. With the two compared states relaxed and with the full k-points, this state lies 14.7 meV per Gd below parallel spins. The list leaves out further states, from +9.8 up."]}}